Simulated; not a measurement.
{"material": "F-43m SiC(110) on I4/mmm CaO₂(001)", "family": "junctions of semiconductors and insulators", "design": {"substrate": "CaO2", "film": "SiC", "fit": 1}, "method": "One abrupt interface between two stoichiometric slabs in vacuum, at 0 K, with the film strained to the substrate. Indices are on the axes of each space group's standard setting. Each crystal was relaxed beforehand in r²SCAN+rVV10 in VASP. The learned potential PET-MAD ranked its faces and endings, and with D3 chose the arrangement, and but for magnetic metals and some other magnets set the film's thinning and inner displacements and each slab's far face, which DFT holds as they are. r²SCAN+rVV10 in our DFT code (PAW, 480 eV, dipole correction) relaxed up to 6 Å on each side of the interface, and the same atoms of each slab alone, for up to three pairs of endings. The values are those of the pair with the highest work of separation less the cost of its two cuts, which is the potential's less what the bare slabs gain in DFT. Band edges are those of the unstrained bulk crystals in HSE06, plus any spin–orbit shift from r²SCAN in VASP, lined up by the atoms' potentials in each slab's middle, and followed to the interface along any field there.", "check_against_measurements": {"summary": "The valence offsets were compared with published measurements on 103 pairs, whatever face was measured, and the conduction offsets on 40, many of them derived from measured gaps. They were 0.91 and 0.93 eV off (root mean square). Half of the valence offsets were within 0.38 eV, but 19 missed by over 1 eV, and the worst by 3.9 eV. Sorted afterwards, those with a face that is said to be made neutral by a partly filled plane, or with a warning of a field, did no better than predicting no change, and those with a gap of over 6 eV were about 1.2 eV off. The work and the dipole are unchecked. About a fifth of the library was added after this comparison: most of its magnets, ordered alloys and semimetals, every crystal of over 24 atoms, and those with Pr, Nd or a noble gas.", "properties": {"valence offset": {"bar": "missed, with a mean error in a change of 0.92 eV, against a bar of 0.35 and 1.76 for predicting no change", "least_change_taken_as_resolved": "0.95 eV"}, "conduction offset": {"bar": "missed, with a mean error in a change of 0.70 eV, against a bar of 0.35 and 1.42 for predicting no change", "least_change_taken_as_resolved": "0.95 eV"}}}, "known_limit": "Our DFT code often warns that a k-mesh, which is shifted off Γ, lacks the crystal's symmetry. For 107 bulk crystals with that warning, the HSE06 gaps were within 0.1 eV of VASP's. Its effect on the slabs is untested.", "warnings": ["Nothing tests how far the two crystals would react in time, or whether this interface could be grown. Other faces, endings or oxygen contents can give very different values."], "caution": "Some of these results are doubtful; see the notes after them.", "substrate": {"formula": "CaO2", "space_group": "I4/mmm", "lattice_lengths_A": [3.273, 3.273, 6.634], "face": "(001)", "cells_in_the_ending": 1, "outer_planes_before_relaxing": "O, Ca at 0.8 Å, O at 1.5 Å", "on_the_relaxed_bare_face": "each element's outermost atom lies at a depth of 0.0 Å for O and 0.8 Å for Ca", "hse06_gap_eV": 5.11, "r2scan_rvv10_gap_without_spin_orbit_coupling_eV": 3.51, "spin_orbit_coupling_included": false, "bare_ionisation_energy_eV": 6.45, "bare_electron_affinity_eV": 1.34}, "film": {"formula": "SiC", "space_group": "F-43m", "lattice_lengths_A": [4.35, 4.35, 4.35], "face": "(110)", "cells_in_the_ending": 1, "outer_planes_before_relaxing": "SiC, SiC at 1.5 Å", "on_the_relaxed_bare_face": "each element's outermost atom lies at a depth of 0.0 Å for C and 0.3 Å for Si", "note": "The lattice lengths are the unstrained crystal's, and the bare levels the strained film's.", "hse06_gap_eV": 2.22, "r2scan_rvv10_gap_without_spin_orbit_coupling_eV": 1.68, "spin_orbit_coupling_included": false, "bare_ionisation_energy_eV": 6.57, "bare_electron_affinity_eV": 4.34}, "fit": "5 cells of SiC(110) on 6 of CaO₂(001), with [1-11] along [120], in 64.3 Å² and 228 atoms; the film is strained by +0.9% and −4.8% in the plane and −0.1% along its normal", "values": {"valence_offset_eV": 0.64, "conduction_offset_eV": -2.24, "work_of_separation_J_per_m2": 1.99, "shortest_distance_across_A": 1.53, "interface_dipole_eV": 0.76, "alignment": "straddling (type I), with the lower conduction edge in SiC and the higher valence edge in SiC"}, "standard_errors": {}, "definitions": {"valence_offset_eV": "The film's valence edge less the substrate's.", "conduction_offset_eV": "The film's conduction edge less the substrate's.", "work_of_separation_J_per_m2": "The energy to part the interface into two relaxed slabs, with the film still strained.", "shortest_distance_across_A": "The shortest distance between an atom of the substrate and one of the film.", "interface_dipole_eV": "How far joining raises the film's levels against the substrate's, from where a common vacuum level puts them."}, "search": ["the learned potential PET-MAD, with D3's dispersion, relaxed 32 placings, and has a work of separation of 2.16 J/m² for this one", "CaO₂ ends, before relaxing and in one cell of its face, in O, Ca at 0.8 Å, O at 1.5 Å", "SiC ends, before relaxing and in one cell of its face, in SiC, SiC at 1.5 Å"], "other_endings": [], "bonding": "shortest distance across 1.53 Å (C–O, the film's atom first); contacts within 1.17 times their covalent radii and 0.7 Å of both atoms' shortest: C–O 1.6 per nm² at 1.53 Å, Si–O 6.2 per nm² at 1.60–1.74 Å, C–Ca 3.1 per nm² at 2.51–2.80 Å", "structure": {"cell_A": [[3.273, 6.546, 0.0], [-6.546, 6.546, 0.0], [0.0, 0.0, 50.4]], "symbols": "O Ca O O Ca O O Ca O O Ca O O Ca O O Ca O O Ca O O Ca O O Ca O O Ca O O Ca O O Ca O O Ca O O Ca O O Ca O O Ca O O Ca O O Ca O O Ca O O Ca O O Ca O O Ca O O Ca O O Ca O O Ca O O Ca O O Ca O O Ca O O Ca O O Ca O O Ca O O Ca O O Ca O O Ca O O Ca O O Ca O Si C Si C Si C Si C Si C Si C Si C Si C Si C Si C Si C Si C Si C Si C Si C Si C Si C Si C Si C Si C Si C Si C Si C Si C Si C Si C Si C Si C Si C Si C Si C Si C Si C Si C Si C Si C Si C Si C Si C Si C Si C Si C Si C Si C Si C Si C Si C Si C Si C Si C Si C Si C Si C Si C Si C Si C Si C Si C Si C Si C", "substrate_atoms": 108, "positions_from_the_learned_potential_A": [[-0.0, 9.81, 6.54], [-1.64, 4.9, 7.36], [-0.0, 9.81, 8.05], [-1.65, 4.91, 9.9], [-0.01, 9.82, 10.66], [-1.64, 4.91, 11.4], [-3.27, 3.27, 13.21], [-1.64, 4.91, 13.97], [-3.27, 3.27, 14.72], [-1.64, 4.91, 16.53], [-3.27, 3.27, 17.28], [-1.64, 4.91, 18.03], [-3.27, 3.27, 19.85], [-1.67, 4.86, 20.37], [-0.05, 9.84, 21.35], [-1.69, 5.08, 24.27], [-2.71, 3.03, 24.76], [-1.8, 6.17, 25.29], [-3.28, 6.54, 6.54], [-1.64, 8.18, 7.36], [-3.27, 6.54, 8.05], [-1.65, 8.19, 9.9], [-3.28, 6.55, 10.66], [-1.64, 8.18, 11.4], [-3.27, 6.55, 13.21], [-1.64, 8.18, 13.97], [-3.27, 6.55, 14.72], [-1.64, 8.18, 16.53], [-3.27, 6.55, 17.28], [-1.64, 8.18, 18.03], [-3.27, 6.55, 19.85], [-1.63, 8.18, 20.59], [-3.29, 6.36, 21.34], [-1.83, 7.89, 22.94], [-3.49, 6.64, 23.83], [-1.32, 8.53, 24.17], [-3.28, 9.81, 6.54], [-1.64, 11.45, 7.36], [-3.27, 9.81, 8.05], [-1.65, 11.46, 9.9], [-3.28, 9.82, 10.66], [-4.91, 4.91, 11.4], [-3.27, 9.82, 13.21], [-4.91, 4.91, 13.97], [-3.27, 9.82, 14.72], [-4.91, 4.91, 16.53], [-3.27, 9.82, 17.28], [-4.91, 4.91, 18.03], [-3.27, 9.82, 19.85], [-1.65, 11.44, 20.39], [-3.26, 9.84, 21.33], [-1.54, 11.34, 24.36], [-3.2, 9.74, 23.7], [-4.76, 5.46, 25.69], [-3.28, 13.08, 6.54], [-4.91, 8.18, 7.36], [-3.27, 13.09, 8.05], [-4.92, 8.19, 9.9], [3.26, 6.55, 10.66], [-4.91, 8.18, 11.4], [0.0, 0.0, 13.21], [-4.91, 8.18, 13.97], [0.0, 0.0, 14.72], [-4.91, 8.18, 16.53], [0.0, 0.0, 17.28], [-4.91, 8.18, 18.03], [0.0, 0.0, 19.85], [-4.95, 8.12, 20.88], [-3.26, 12.97, 21.34], [-4.97, 8.14, 23.23], [-0.14, 0.19, 24.33], [-4.03, 8.64, 25.74], [-0.0, 3.26, 6.54], [1.63, 4.9, 7.36], [-0.0, 3.27, 8.05], [1.62, 4.91, 9.9], [-0.01, 3.27, 10.66], [1.64, 4.91, 11.4], [-0.0, 3.27, 13.21], [1.64, 4.91, 13.97], [-0.0, 3.27, 14.72], [1.64, 4.91, 16.53], [-0.0, 3.27, 17.28], [1.64, 4.91, 18.03], [-0.0, 3.27, 19.85], [1.65, 4.9, 20.51], [-0.08, 3.33, 21.34], [1.88, 4.97, 23.11], [0.21, 3.27, 23.65], [1.58, 4.97, 24.59], [-0.0, 6.54, 6.54], [1.63, 8.18, 7.36], [-0.0, 6.54, 8.05], [1.62, 8.19, 9.9], [-0.01, 6.55, 10.66], [-1.64, 1.64, 11.4], [-0.0, 6.55, 13.21], [1.64, 8.18, 13.97], [-0.0, 6.55, 14.72], [1.64, 8.18, 16.53], [-0.0, 6.55, 17.28], [1.64, 8.18, 18.03], [-0.0, 6.55, 19.85], [1.62, 8.15, 20.99], [-0.06, 6.38, 21.32], [1.62, 8.16, 23.36], [-0.0, 6.62, 23.6], [-0.4, 2.48, 25.61], [-3.91, 6.86, 43.59], [-2.2, 6.71, 43.86], [-1.72, 5.75, 42.37], [-4.5, 8.03, 42.31], [-4.0, 7.05, 40.76], [-2.19, 6.7, 40.78], [-1.71, 5.75, 39.24], [-4.49, 8.02, 39.24], [-4.0, 7.05, 37.7], [-2.19, 6.7, 37.71], [-1.71, 5.74, 36.17], [-4.48, 8.01, 36.17], [-4.0, 7.05, 34.63], [-2.19, 6.7, 34.63], [-1.71, 5.74, 33.09], [-4.48, 8.01, 33.09], [-4.0, 7.06, 31.53], [-2.19, 6.7, 31.54], [-1.71, 5.74, 29.98], [-4.48, 8.01, 29.99], [-3.99, 7.04, 28.41], [-2.17, 6.7, 28.39], [-1.62, 5.55, 26.9], [-4.6, 8.1, 27.03], [0.68, 4.24, 43.59], [-4.16, 10.64, 43.86], [-3.68, 9.67, 42.37], [0.09, 5.42, 42.31], [0.58, 4.43, 40.76], [-4.16, 10.63, 40.78], [-3.68, 9.67, 39.24], [0.1, 5.4, 39.24], [0.58, 4.43, 37.7], [-4.16, 10.63, 37.71], [-3.68, 9.67, 36.17], [0.1, 5.39, 36.17], [0.58, 4.43, 34.63], [-4.16, 10.63, 34.63], [-3.68, 9.67, 33.09], [0.1, 5.39, 33.09], [0.57, 4.43, 31.56], [-4.16, 10.63, 31.56], [-3.66, 9.67, 30.03], [0.1, 5.39, 30.05], [0.58, 4.41, 28.49], [-4.14, 10.67, 28.5], [-3.56, 9.55, 27.13], [0.11, 5.37, 27.07], [-1.29, 8.16, 43.59], [0.42, 8.02, 43.86], [0.9, 7.06, 42.37], [-1.88, 9.34, 42.31], [-1.38, 8.36, 40.76], [0.43, 8.01, 40.78], [0.9, 7.06, 39.24], [-1.87, 9.33, 39.24], [-1.39, 8.36, 37.7], [0.43, 8.01, 37.71], [0.91, 7.05, 36.17], [-1.86, 9.32, 36.17], [-1.39, 8.36, 34.63], [0.43, 8.01, 34.63], [0.91, 7.05, 33.09], [-1.86, 9.32, 33.09], [-1.38, 8.36, 31.55], [0.43, 8.02, 31.58], [0.91, 7.05, 30.06], [-1.86, 9.31, 30.04], [-1.38, 8.36, 28.43], [0.42, 8.02, 28.53], [1.03, 6.82, 27.27], [-1.83, 9.41, 27.04], [-3.25, 12.09, 43.59], [-4.82, 5.41, 43.86], [-4.34, 4.44, 42.37], [2.7, 6.72, 42.31], [-3.35, 12.29, 40.76], [-4.81, 5.39, 40.78], [-4.33, 4.44, 39.24], [2.72, 6.71, 39.24], [-3.35, 12.29, 37.7], [-4.81, 5.39, 37.71], [-4.33, 4.43, 36.17], [2.72, 6.7, 36.17], [-3.35, 12.29, 34.63], [-4.81, 5.39, 34.63], [-4.33, 4.43, 33.09], [2.72, 6.7, 33.09], [-3.35, 12.28, 31.57], [-4.81, 5.4, 31.56], [-4.34, 4.43, 30.02], [2.72, 6.69, 30.06], [-3.33, 12.31, 28.48], [-4.81, 5.42, 28.51], [-4.3, 4.42, 27.0], [2.73, 6.73, 27.03], [-1.94, 2.93, 43.59], [-0.24, 2.79, 43.86], [0.25, 1.82, 42.37], [-2.53, 4.11, 42.31], [-2.04, 3.12, 40.76], [-0.23, 2.77, 40.78], [0.25, 1.82, 39.24], [-2.52, 4.09, 39.24], [-2.04, 3.13, 37.7], [-0.23, 2.78, 37.71], [0.25, 1.82, 36.17], [-2.52, 4.09, 36.17], [-2.04, 3.13, 34.63], [-0.23, 2.78, 34.63], [0.25, 1.82, 33.09], [-2.52, 4.09, 33.09], [-2.04, 3.13, 31.56], [-0.23, 2.77, 31.57], [0.25, 1.81, 30.03], [-2.53, 4.09, 30.04], [-2.06, 3.14, 28.47], [-0.27, 2.79, 28.55], [0.13, 1.84, 26.98], [-2.57, 4.08, 27.02]], "relaxed_positions_A": [[-0.0, 9.81, 6.54], [-1.64, 4.9, 7.36], [-0.0, 9.81, 8.05], [-1.65, 4.91, 9.9], [-0.01, 9.82, 10.66], [-1.64, 4.91, 11.4], [-3.27, 3.27, 13.21], [-1.64, 4.91, 13.97], [-3.27, 3.27, 14.72], [-1.64, 4.91, 16.53], [-3.27, 3.27, 17.28], [-1.64, 4.91, 18.03], [-3.27, 3.27, 19.85], [-1.65, 4.86, 20.35], [-0.03, 9.83, 21.35], [-1.63, 5.1, 24.23], [-2.65, 3.07, 24.69], [-1.82, 6.2, 25.24], [-3.28, 6.54, 6.54], [-1.64, 8.18, 7.36], [-3.27, 6.54, 8.05], [-1.65, 8.19, 9.9], [-3.28, 6.55, 10.66], [-1.64, 8.18, 11.4], [-3.27, 6.55, 13.21], [-1.64, 8.18, 13.97], [-3.27, 6.55, 14.72], [-1.64, 8.18, 16.53], [-3.27, 6.55, 17.28], [-1.64, 8.18, 18.03], [-3.27, 6.55, 19.85], [-1.61, 8.18, 20.59], [-3.26, 6.34, 21.33], [-1.83, 7.87, 22.96], [-3.5, 6.51, 23.68], [-1.18, 8.6, 24.02], [-3.28, 9.81, 6.54], [-1.64, 11.45, 7.36], [-3.27, 9.81, 8.05], [-1.65, 11.46, 9.9], [-3.28, 9.82, 10.66], [-4.91, 4.91, 11.4], [-3.27, 9.82, 13.21], [-4.91, 4.91, 13.97], [-3.27, 9.82, 14.72], [-4.91, 4.91, 16.53], [-3.27, 9.82, 17.28], [-4.91, 4.91, 18.03], [-3.27, 9.82, 19.85], [-1.64, 11.44, 20.37], [-3.22, 9.84, 21.33], [-1.49, 11.26, 24.37], [-3.17, 9.68, 23.7], [-4.82, 5.5, 25.64], [-3.28, 13.08, 6.54], [-4.91, 8.18, 7.36], [-3.27, 13.09, 8.05], [-4.92, 8.19, 9.9], [3.26, 6.55, 10.66], [-4.91, 8.18, 11.4], [0.0, 0.0, 13.21], [-4.91, 8.18, 13.97], [0.0, 0.0, 14.72], [-4.91, 8.18, 16.53], [0.0, 0.0, 17.28], [-4.91, 8.18, 18.03], [0.0, 0.0, 19.85], [-4.92, 8.13, 20.86], [-3.21, 12.96, 21.34], [-4.94, 8.11, 23.19], [-0.1, 0.19, 24.25], [-4.01, 8.63, 25.71], [-0.0, 3.26, 6.54], [1.63, 4.9, 7.36], [-0.0, 3.27, 8.05], [1.62, 4.91, 9.9], [-0.01, 3.27, 10.66], [1.64, 4.91, 11.4], [0.0, 3.27, 13.21], [1.64, 4.91, 13.97], [0.0, 3.27, 14.72], [1.64, 4.91, 16.53], [0.0, 3.27, 17.28], [1.64, 4.91, 18.03], [0.0, 3.27, 19.85], [1.67, 4.91, 20.53], [-0.04, 3.36, 21.33], [1.92, 4.94, 23.13], [0.25, 3.26, 23.62], [1.59, 5.0, 24.59], [-0.0, 6.54, 6.54], [1.63, 8.18, 7.36], [-0.0, 6.54, 8.05], [1.62, 8.19, 9.9], [-0.01, 6.55, 10.66], [-1.64, 1.64, 11.4], [0.0, 6.55, 13.21], [1.64, 8.18, 13.97], [0.0, 6.55, 14.72], [1.64, 8.18, 16.53], [0.0, 6.55, 17.28], [1.64, 8.18, 18.03], [0.0, 6.55, 19.85], [1.65, 8.16, 20.98], [-0.03, 6.4, 21.32], [1.68, 8.16, 23.3], [0.05, 6.63, 23.57], [-0.41, 2.51, 25.58], [-3.95, 6.88, 43.59], [-2.24, 6.74, 43.85], [-1.76, 5.77, 42.36], [-4.54, 8.06, 42.31], [-4.05, 7.07, 40.75], [-2.23, 6.72, 40.77], [-1.76, 5.77, 39.24], [-4.53, 8.04, 39.23], [-4.05, 7.07, 37.7], [-2.24, 6.73, 37.7], [-1.76, 5.77, 36.16], [-4.53, 8.04, 36.16], [-4.05, 7.07, 34.62], [-2.24, 6.73, 34.62], [-1.76, 5.77, 33.09], [-4.53, 8.04, 33.09], [-4.05, 7.07, 31.53], [-2.24, 6.73, 31.52], [-1.76, 5.77, 29.97], [-4.52, 8.03, 29.97], [-4.02, 7.06, 28.41], [-2.21, 6.72, 28.35], [-1.67, 5.59, 26.86], [-4.63, 8.12, 27.02], [0.63, 4.26, 43.59], [-4.21, 10.66, 43.85], [-3.72, 9.7, 42.36], [0.04, 5.44, 42.31], [0.54, 4.45, 40.75], [-4.2, 10.65, 40.77], [-3.72, 9.7, 39.24], [0.05, 5.42, 39.23], [0.54, 4.46, 37.7], [-4.2, 10.65, 37.7], [-3.72, 9.69, 36.16], [0.06, 5.42, 36.16], [0.54, 4.46, 34.62], [-4.2, 10.65, 34.62], [-3.72, 9.69, 33.09], [0.06, 5.42, 33.09], [0.53, 4.45, 31.56], [-4.2, 10.65, 31.55], [-3.71, 9.68, 30.01], [0.06, 5.42, 30.03], [0.54, 4.43, 28.49], [-4.2, 10.7, 28.48], [-3.65, 9.6, 27.1], [0.08, 5.43, 27.05], [-1.33, 8.19, 43.59], [0.38, 8.05, 43.85], [0.86, 7.08, 42.36], [-1.92, 9.36, 42.31], [-1.43, 8.38, 40.75], [0.38, 8.03, 40.77], [0.86, 7.08, 39.24], [-1.91, 9.35, 39.23], [-1.43, 8.38, 37.7], [0.38, 8.04, 37.7], [0.86, 7.07, 36.16], [-1.91, 9.34, 36.16], [-1.43, 8.38, 34.62], [0.38, 8.04, 34.62], [0.86, 7.07, 33.09], [-1.91, 9.34, 33.09], [-1.43, 8.38, 31.55], [0.38, 8.05, 31.56], [0.87, 7.07, 30.06], [-1.91, 9.34, 30.01], [-1.42, 8.38, 28.44], [0.37, 8.07, 28.51], [0.98, 6.89, 27.28], [-1.89, 9.46, 27.06], [-3.3, 12.11, 43.59], [-4.86, 5.43, 43.85], [-4.38, 4.46, 42.36], [2.66, 6.75, 42.31], [-3.39, 12.31, 40.75], [-4.85, 5.41, 40.77], [-4.38, 4.46, 39.24], [2.67, 6.73, 39.23], [-3.39, 12.31, 37.7], [-4.85, 5.42, 37.7], [-4.37, 4.46, 36.16], [2.67, 6.73, 36.16], [-3.39, 12.31, 34.62], [-4.85, 5.42, 34.62], [-4.37, 4.46, 33.09], [2.67, 6.73, 33.09], [-3.39, 12.31, 31.55], [-4.86, 5.42, 31.55], [-4.38, 4.46, 30.01], [2.67, 6.73, 30.04], [-3.38, 12.34, 28.47], [-4.86, 5.45, 28.49], [-4.34, 4.5, 26.99], [2.68, 6.76, 27.01], [-1.99, 2.95, 43.59], [-0.28, 2.81, 43.85], [0.2, 1.84, 42.36], [-2.58, 4.13, 42.31], [-2.08, 3.15, 40.75], [-0.27, 2.8, 40.77], [0.21, 1.84, 39.24], [-2.56, 4.11, 39.23], [-2.08, 3.15, 37.7], [-0.27, 2.8, 37.7], [0.21, 1.84, 36.16], [-2.56, 4.11, 36.16], [-2.08, 3.15, 34.62], [-0.27, 2.8, 34.62], [0.21, 1.84, 33.09], [-2.56, 4.11, 33.09], [-2.08, 3.16, 31.55], [-0.27, 2.8, 31.55], [0.2, 1.84, 30.01], [-2.57, 4.12, 30.02], [-2.11, 3.18, 28.46], [-0.31, 2.82, 28.51], [0.1, 1.87, 26.95], [-2.61, 4.1, 26.98]], "largest_force_eV_per_A": 0.073}, "notes_on_the_results": {"warnings": ["Alone, the slab of SiC has states deep in its gap, as a face that isn't fully reconstructed does. Its bare levels, the dipole and the work may therefore be far from a real surface's, and so may the line-up where the crystals hardly bond.", "The joined cell has next to no gap in r²SCAN, so the offsets depend on how the states there are filled.", "The joined cell has rearranged, moving an atom of O in CaO₂ by 1.8 Å, and another search could end elsewhere.", "The crystals have begun to react or mix, and the values include that. These atoms have lost at least half of their shortest bonds to their own crystal, and are bonded to the other: 1 O of CaO₂ (from O to C) and 1 O of CaO₂ (from O to Si)."]}, "run_times": ["structure search with the learned potential PET-MAD and D3 (228 atoms): 580 s on 16 vCPUs (Intel Xeon).", "r²SCAN+rVV10 potentials and edges of a bulk crystal in our DFT code, 2 runs (2 to 3 atoms): 4 to 6 s each on 16 vCPUs (AMD EPYC, Intel Xeon).", "HSE06 band edges of a bulk crystal in our DFT code, 2 runs (2 to 3 atoms): 6 to 8 s each on 16 vCPUs (AMD EPYC, Intel Xeon).", "r²SCAN+rVV10 relaxation of a slab in our DFT code, 3 runs (108 to 228 atoms): 42 to 687 s each on 16 vCPUs (AMD EPYC).", "r²SCAN+rVV10 single point of a slab in our DFT code, 3 runs (108 to 228 atoms): 53 to 383 s each on 16 vCPUs (AMD EPYC)."]}